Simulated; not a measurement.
{"formula": "SrZrSi3O9", "space_group": "P-6c2", "property": "phonon spectrum", "method": {"name": "harmonic phonons by finite displacements in r²SCAN", "program": "The DFT code for the forces and phonopy 4.13 for the interpolation, with our own scripts for the force constants and sums", "known_error": "In our tests of r²SCAN on insulators without moments, the highest optical frequency at Γ, without any longitudinal shift, was typically 1.3% from the measured one (91 crystals) and the entropy at 298 K 1.2% (62), with nine in ten within about 6 and 4%, but one soft polar mode was 30% too low."}, "notes": ["The force constants are from frozen waves at 4 distinct wavevectors, on a superlattice that is at least 13 Å across.", "The LO–TO splitting is from Born charges and ε∞ found by perturbation theory with r²SCAN.", "The optical frequencies at Γ are without the shift of the longitudinal modes.", "The sums over the modes are given whether or not the crystal survives to each temperature, and leave out anharmonicity and thermal expansion.", "An instability between the calculated wavevectors could be missed, as could a weak one to a uniform strain.", "The Debye temperature is that of a Debye spectrum with the same mean frequency, and can lie far from the usual one, which rests on the sound waves.", "The dispersion's lines are in the reciprocal axes of the conventional cell, and run from Γ up to the wave that doubles the primitive cell. A point with * is interpolated, which is least sure for the lowest branches, and can make a real mode imaginary. At ζ = 0 the longitudinal modes have their shift for that direction.", "The remaining notes are on the crystal's structure and ground state.", "The gap in r²SCAN is typically 20 to 30% too narrow, by our tests."], "structure": {"cell": {"a": 6.632, "c": 10.071}, "sites": [["Sr", "2a", 0, 0, 0], ["Zr", "2c", "1/3", "2/3", 0], ["Si", "6k", 0.4323, 0.0531, 0.25], ["O", "6k", 0.4202, 0.2929, 0.25], ["O", "12l", 0.0866, 0.3917, 0.1162]], "relaxed_in": "r²SCAN", "starting_structure": "a guess, made by putting other elements into a known structure and scaling its cell"}, "values": {"has_imaginary_modes": false, "highest_frequency_cm-1": 1123, "optical_frequencies_at_gamma_cm-1": [82, 88, 89, 89, 126, 126, 127, 127, 151, 151, 151, 151, 174, 178, 179, 179, 185, 191, 191, 220, 220, 237, 237, 250, 261, 263, 281, 300, 300, 310, 321, 321, 328, 351, 367, 367, 369, 369, 384, 384, 385, 385, 434, 446, 446, 457, 457, 487, 502, 502, 507, 507, 530, 542, 577, 578, 581, 644, 644, 762, 762, 765, 765, 915, 915, 925, 933, 933, 940, 940, 957, 957, 991, 1004, 1011, 1032, 1050, 1050, 1052, 1052, 1114], "highest_longitudinal_frequency_at_gamma_cm-1": 1123, "frequencies_at_zone_boundary_cm-1": {"M": [55, 69, 69, 71, 87, 95, 108, 108, 112, 130, 145, 145, 148, 153, 157, 179, 181, 182, 192, 192, 196, 205, 208, 226, 228, 232, 248, 250, 251, 256, 265, 272, 300, 304, 326, 357, 361, 369, 373, 375, 379, 384, 392, 399, 403, 446, 460, 469, 476, 489, 496, 502, 509, 512, 513, 537, 538, 562, 563, 565, 644, 647, 750, 760, 767, 787, 901, 913, 923, 929, 940, 944, 959, 968, 985, 996, 1000, 1012, 1014, 1059, 1059, 1069, 1079, 1116], "A": [63, 63, 63, 63, 88, 88, 123, 123, 123, 123, 124, 124, 145, 145, 145, 145, 184, 184, 203, 203, 203, 203, 220, 220, 220, 220, 232, 232, 309, 309, 309, 309, 317, 317, 323, 323, 372, 372, 372, 372, 382, 382, 382, 382, 406, 406, 450, 450, 450, 450, 505, 505, 505, 505, 506, 506, 566, 566, 578, 578, 644, 644, 763, 763, 763, 763, 921, 921, 921, 921, 952, 952, 952, 952, 1000, 1000, 1017, 1017, 1051, 1051, 1051, 1051, 1106, 1106], "L": [69, 69, 79, 79, 99, 99, 112, 112, 127, 127, 134, 134, 153, 153, 170, 170, 175, 175, 179, 179, 202, 202, 215, 215, 224, 224, 251, 251, 265, 265, 276, 276, 304, 304, 336, 336, 368, 368, 370, 370, 377, 377, 396, 396, 427, 427, 470, 470, 472, 472, 493, 493, 515, 515, 530, 530, 554, 554, 563, 563, 646, 646, 756, 756, 774, 774, 908, 908, 918, 918, 949, 949, 958, 958, 997, 997, 1012, 1012, 1033, 1033, 1059, 1059, 1102, 1102]}, "dispersion_cm-1": {"(ζ, 0, 0)": {"ζ = 0": [0, 0, 0, 82, 88, 89, 89, 126, 127, 127, 143, 151, 151, 151, 159, 174, 178, 179, 179, 185, 191, 191, 221, 221, 237, 247, 251, 261, 263, 281, 300, 300, 310, 321, 325, 328, 351, 367, 367, 369, 384, 384, 385, 385, 392, 434, 446, 456, 457, 487, 502, 502, 502, 507, 507, 530, 542, 577, 578, 581, 643, 644, 762, 764, 765, 799, 915, 925, 931, 933, 940, 940, 953, 957, 957, 991, 1004, 1011, 1032, 1050, 1051, 1052, 1114, 1123], "ζ = 1/4*": [48, 49, 75, 84, 84, 90, 91, 121, 130, 132, 133, 145, 147, 149, 160, 163, 164, 179, 185, 186, 203, 207, 219, 222, 230, 233, 248, 260, 264, 265, 282, 283, 302, 310, 323, 354, 355, 369, 371, 375, 381, 382, 388, 395, 415, 416, 455, 464, 469, 491, 500, 503, 505, 511, 516, 523, 540, 569, 572, 574, 642, 644, 759, 762, 764, 793, 912, 917, 924, 930, 940, 942, 958, 962, 966, 994, 1003, 1011, 1026, 1055, 1055, 1063, 1096, 1120], "ζ = 1/2": [55, 69, 69, 71, 87, 95, 108, 108, 112, 130, 145, 145, 148, 153, 157, 179, 181, 182, 192, 192, 196, 205, 208, 226, 228, 232, 248, 250, 251, 256, 265, 272, 300, 304, 326, 357, 361, 369, 373, 375, 379, 384, 392, 399, 403, 446, 460, 469, 476, 489, 496, 502, 509, 512, 513, 537, 538, 562, 563, 565, 644, 647, 750, 760, 767, 787, 901, 913, 923, 929, 940, 944, 959, 968, 985, 996, 1000, 1012, 1014, 1059, 1059, 1069, 1079, 1116]}, "(ζ, ζ, 0)": {"ζ = 0": [0, 0, 0, 82, 88, 89, 89, 126, 127, 127, 143, 151, 151, 151, 159, 174, 178, 179, 179, 185, 191, 191, 221, 221, 237, 247, 251, 261, 263, 281, 300, 300, 310, 321, 325, 328, 351, 367, 367, 369, 384, 384, 385, 385, 392, 434, 446, 456, 457, 487, 502, 502, 502, 507, 507, 530, 542, 577, 578, 581, 643, 644, 762, 764, 765, 799, 915, 925, 931, 933, 940, 940, 953, 957, 957, 991, 1004, 1011, 1032, 1050, 1051, 1052, 1114, 1123], "ζ = 1/3*": [51, 62, 69, 90, 97, 98, 103, 105, 112, 127, 136, 141, 147, 156, 158, 172, 185, 190, 191, 193, 203, 214, 218, 219, 224, 225, 226, 249, 262, 267, 270, 273, 284, 300, 314, 355, 369, 370, 372, 377, 377, 392, 396, 398, 413, 457, 461, 467, 472, 474, 498, 501, 505, 509, 531, 532, 537, 560, 561, 563, 643, 652, 749, 764, 769, 781, 898, 908, 923, 930, 939, 946, 960, 969, 992, 994, 998, 1012, 1013, 1060, 1066, 1076, 1081, 1101], "ζ = 1/2": [55, 69, 69, 71, 87, 95, 108, 108, 112, 130, 145, 145, 148, 153, 157, 179, 181, 182, 192, 192, 196, 205, 208, 226, 228, 232, 248, 250, 251, 256, 265, 272, 300, 304, 326, 357, 361, 369, 373, 375, 379, 384, 392, 399, 403, 446, 460, 469, 476, 489, 496, 502, 509, 512, 513, 537, 538, 562, 563, 565, 644, 647, 750, 760, 767, 787, 901, 913, 923, 929, 940, 944, 959, 968, 985, 996, 1000, 1012, 1014, 1059, 1059, 1069, 1079, 1116]}, "(0, 0, ζ)": {"ζ = 0": [0, 0, 0, 82, 89, 89, 95, 126, 126, 127, 127, 151, 151, 151, 151, 174, 179, 179, 179, 185, 191, 191, 221, 221, 237, 237, 251, 261, 281, 300, 300, 310, 316, 321, 321, 328, 367, 367, 369, 369, 384, 384, 385, 385, 391, 434, 446, 446, 457, 457, 487, 502, 502, 507, 507, 530, 543, 577, 578, 581, 643, 644, 762, 762, 765, 765, 915, 915, 933, 933, 940, 940, 957, 957, 991, 1004, 1011, 1032, 1050, 1050, 1052, 1052, 1094, 1114], "ζ = 1/4*": [32, 32, 61, 84, 84, 84, 96, 124, 124, 131, 131, 135, 135, 153, 153, 162, 181, 185, 191, 191, 198, 198, 216, 216, 232, 232, 234, 249, 301, 303, 303, 313, 317, 317, 320, 328, 368, 368, 373, 373, 380, 380, 386, 386, 394, 424, 447, 447, 455, 455, 494, 503, 503, 507, 507, 520, 553, 576, 578, 578, 644, 644, 762, 762, 764, 764, 917, 917, 927, 927, 945, 945, 956, 956, 994, 1003, 1012, 1027, 1051, 1051, 1052, 1052, 1098, 1112], "ζ = 1/2": [63, 63, 63, 63, 88, 88, 123, 123, 123, 123, 124, 124, 145, 145, 145, 145, 184, 184, 203, 203, 203, 203, 220, 220, 220, 220, 232, 232, 309, 309, 309, 309, 317, 317, 323, 323, 372, 372, 372, 372, 382, 382, 382, 382, 406, 406, 450, 450, 450, 450, 505, 505, 505, 505, 506, 506, 566, 566, 578, 578, 644, 644, 763, 763, 763, 763, 921, 921, 921, 921, 952, 952, 952, 952, 1000, 1000, 1017, 1017, 1051, 1051, 1051, 1051, 1106, 1106]}}, "density_of_states": {"bin_width_cm-1": 100, "percent_of_modes": [7, 17, 15, 14, 9, 10, 2, 5, 0, 12, 8, 1]}, "mean_frequency_cm-1": 476, "mean_frequency_by_element_cm-1": {"Sr": 106, "Zr": 231, "Si": 598, "O": 504}, "debye_temperature_of_the_mean_frequency_K": 914, "widest_gap_cm-1": 99, "branch_groups": [{"branches": 60, "range_cm-1": [0, 581], "kinetic_energy_percent": {"O": 64, "Si": 16}}, {"branches": 2, "range_cm-1": [642, 652], "kinetic_energy_percent": {"O": 58, "Si": 40}}, {"branches": 4, "range_cm-1": [749, 799], "kinetic_energy_percent": {"Si": 53, "O": 46}}, {"branches": 4, "range_cm-1": [898, 933], "kinetic_energy_percent": {"O": 65, "Si": 35}}, {"branches": 14, "range_cm-1": [939, 1123], "kinetic_energy_percent": {"O": 70, "Si": 29}}], "zero_point_energy_meV_per_atom": 88.6, "vibrational_free_energy_meV_per_atom": {"50 K": 88, "100 K": 87, "200 K": 79, "298 K": 65, "600 K": -10, "1000 K": -161}, "vibrational_entropy_J_per_K_mol_atoms": {"50 K": 1.2, "100 K": 4.2, "200 K": 10.9, "298 K": 16.7, "600 K": 30.2, "1000 K": 41.8}, "isochoric_heat_capacity_J_per_K_mol_atoms": {"50 K": 2.6, "100 K": 6.7, "200 K": 12.7, "298 K": 16.4, "600 K": 21.7, "1000 K": 23.6}, "isochoric_specific_heat_at_298_K_J_per_g_K": 0.565, "mean_on_site_force_constant_N_per_m": {"Sr": 72, "Zr": 388, "Si": 758, "O": 330}, "rms_displacement_along_one_axis_at_298_K_Å": {"Sr": 0.104, "Zr": 0.069, "Si": 0.068, "O": 0.092}, "rms_displacement_along_one_axis_at_0_K_Å": {"Sr": 0.046, "Zr": 0.034, "Si": 0.041, "O": 0.058}, "rms_displacement_by_axis_at_298_K_Å": {"Sr": {"c": 0.117, "perpendicular to c": 0.097}, "Zr": {"c": 0.062, "perpendicular to c": 0.072}, "Si": {"c": 0.07, "perpendicular to c": 0.067}, "O": {"c": 0.1, "perpendicular to c": 0.088}}}, "ground_state": {"method": "r²SCAN", "program": "dft", "energy_above_hull_meV_per_atom": 10, "magnetic_order": "none"}, "notes_on_the_results": {"notes": ["The zone's boundary is listed only where a wave doubles the cell. The softest mode there has 70% of its kinetic energy on Sr and 22% on O, and moves the atoms mostly along c. Sr moves furthest."]}, "run_times": {"this_property": ["r²SCAN single point (28 atoms, 48 k-points): 53 s on 4 vCPUs (Intel Xeon).", "r²SCAN single point, 71 runs: from 8 s (28 atoms, 48 k-points) to 58 s (56 atoms, 24 k-points) on 16 vCPUs, summing to 33 min.", "r²SCAN DFPT permittivity and Born charges with their ground state (28 atoms, 48 k-points, further k-points of its own for the field's response): 18 s on 16 vCPUs (Intel Xeon).", "phonopy, phonon spectrum and thermal properties from given force constants (28 atoms): 11 s on 4 vCPUs (Intel Xeon).", "phonopy, phonon density of states from given force constants (28 atoms): 3 s on 4 vCPUs (Intel Xeon).", "phonopy, phonon dispersion from given force constants (28 atoms): 2 s on 4 vCPUs (Intel Xeon).", "Together these used 8.9 vCPU-hours."]}}